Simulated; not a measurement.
{"formula": "Na2Cu2PoO6", "space_group": "C2/m", "property": "effective masses", "method": {"name": "r²SCAN without spin–orbit coupling or phonons, as the bare bands' conductivity masses, averaged over each edge's carriers at 300 K", "program": "The DFT code and BoltzTraP2 26.3.1"}, "notes": ["A carrier's mass is the harmonic mean over directions.", "The distance to the next band is the least at one k-point, among the states within 0.1 eV of the edge.", "The masses are averaged over magnetic domains.", "Spin–orbit coupling on its heavy atoms can change the masses markedly.", "The moments are held in their order, which a real crystal may have lost at 300 K. Another order, even of nearly the same energy, can halve or double a heavy mass.", "The remaining notes are on the crystal's structure and ground state.", "Nearly all the compounds of Po from which the hull is built are copies of like elements' compounds, so a missing competing phase is likelier than usual.", "r²SCAN can choose the wrong magnetic order, or give one to a crystal that really has none."], "caution": "Some of these results are doubtful; see the notes after them.", "structure": {"cell": {"a": 5.957, "b": 8.818, "c": 6.052, "beta": 115}, "sites": [["Na", "4g", 0, 0.1858, 0], ["Cu", "4h", 0, 0.3373, 0.5], ["Po", "2c", 0, 0, 0.5], ["O", "4i", 0.2565, 0, 0.3394], ["O", "8j", 0.1865, 0.1752, 0.7212]], "relaxed_in": "r²SCAN", "starting_structure": "a guess, made by putting other elements into another crystal's structure, with its cell estimated from like compounds, by learned potentials and a fit to DFT's volumes"}, "values": {"electron_mass_mₑ": 0.76, "electron_masses_by_direction_mₑ": {"along b": 0.59, "at 10° from [101]": 0.77, "at 11° from [10−1]": 1.1}, "electron_density_of_states_mass_mₑ": 0.74, "effective_density_of_conduction_states_at_300_K_per_cm3": 1.6e+19, "distance_to_the_next_conduction_band_of_its_spin_eV": 0.47, "hole_mass_mₑ": 13, "hole_masses_by_direction_mₑ": {"along b": 9.5, "at 4° from a": 10, "at 4° from the normal to the ab plane": 35}, "hole_density_of_states_mass_mₑ": 13, "effective_density_of_valence_states_at_300_K_per_cm3": 1.2e+21, "distance_to_the_next_valence_band_of_its_spin_eV": 0.02}, "ground_state": {"method": "r²SCAN", "program": "dft", "energy_above_hull_meV_per_atom": 49, "magnetic_order": "antiferromagnetic"}, "notes_on_the_results": {"notes": ["The gap of these bands, 0.92 eV, is well under HSE06's, 2.30, but HSE06 can overstate the gaps of such compounds, so either may be the nearer.", "The magnetic cell is twice as large as the crystal's primitive cell. That folds the bands, so the next band can be the same one, brought from another wavevector.", "The remaining notes are on the crystal's structure and ground state.", "Without a U, the gap in r²SCAN of a compound with moments on an open d shell can be several times too narrow."], "on_the_method": {"known_error": "We have no test on magnets or on bands as narrow as its holes', whose masses depend strongly on the functional, and whose real carriers often hop as small polarons."}}, "run_times": {"this_property": ["r²SCAN single point with band energies, 6 runs (22 atoms, 144 k-points, spin-polarised): from 85 s (bands at 1 k-point) to 2.7 min (bands at 320 k-points) on 16 vCPUs, summing to 12 min.", "BoltzTraP2, band interpolation and Boltzmann transport (22 atoms, 12 bands, 600 irreducible k-points): 13 s on 4 vCPUs (AMD EPYC).", "Together these used 3.3 vCPU-hours."]}}